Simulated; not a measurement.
{"formula": "MgAs2O6", "space_group": "P6_3/mcm", "property": "lattice thermal conductivity", "of": {"temperature_K": 600}, "method": {"name": "the phonons' Boltzmann equation with three-phonon, four-phonon and isotope scattering, and wave-like tunnelling between branches, on forces from r²SCAN", "program": "The DFT code, phono3py 4.13 and FourPhonon 1.3, with our own scripts for the force constants", "known_error": "In our test of r²SCAN near 300 K on 44 crystals that are bonded in three dimensions, it lay typically 13% above single crystals' measured values and 50% above polycrystals', and one in ten was off by a factor of 2."}, "notes": ["The crystal is taken as perfectly ordered, and any mixing of its elements on one kind of site, as in a solid solution, would usually lower the conductivity, and greatly if their masses differ widely.", "The conductivity is a mean over directions, for the perfect lattice as it is at 0 K, whether or not that survives to this temperature.", "The force constants were fitted to the forces in 52 randomly displaced supercells, with Born charges found by perturbation theory with r²SCAN.", "The strongest bonds set the cubic forces' share, which says little of a loosely held atom.", "The carriers' medians are weighted by the heat that each mode carries, and that of the free path needn't be the product of the other two. These medians follow whichever modes still carry the heat, so more scattering can raise them.", "Branches are counted from the lowest at each wavevector.", "The phonons' mesh has 405 wavevectors, and a listed mode's share of the heat is that of all its equivalent wavevectors together. The modes nearest Γ also stand for the longer waves that the mesh misses, so their shares, and those of the lowest frequencies, depend on the mesh.", "Tunnelling between branches is in the conductivity, and is left out of the shares of the heat and of the medians.", "Wavevectors q are in the reciprocal axes of the conventional cell.", "The remaining notes are on the crystal's structure and ground state.", "The gap in r²SCAN is typically 20 to 30% too narrow, by our tests."], "caution": "Some of these results are doubtful; see the notes after them.", "values": {"conductivity_W_per_m_K": 7.4, "conductivity_by_axis_W_per_m_K": {"a": 8.8, "b": 8.8, "c": 4.6}, "isotopically_pure_conductivity_W_per_m_K": 7.4, "conductivity_in_100_nm_grains_W_per_m_K": 6.1, "conductivity_by_axis_within_one_100_nm_grain_W_per_m_K": {"a": 7.2, "b": 7.2, "c": 4.0}, "frequency_below_which_heat_is_carried_in_100_nm_grains_cm-1": {"50%": 128, "90%": 405}, "percent_of_heat_by_the_lowest_three_branches_in_100_nm_grains": 40, "lattice_thermal_diffusivity_mm2_per_s": 2.1, "isochoric_heat_capacity_MJ_per_m3_K": 3.6, "heat_carriers": {"median_free_path_nm": 13, "median_speed_km_per_s": 4.7, "median_lifetime_ps": 2.7, "percent_of_heat_capacity_that_carries_half_the_heat": 1.4}, "frequency_below_which_heat_is_carried_cm-1": {"50%": 108, "90%": 385}, "percent_of_heat_by_frequency_cm-1": {"0 to 100": 44, "100 to 200": 38, "200 to 300": 4, "300 to 400": 6, "400 to 500": 3, "500 to 600": 2, "over 600": 3}, "percent_of_heat_by_branch": {"1": 13, "2": 11, "3": 17, "4": 18, "5": 18, "6": 3, "7 to 54": 20}, "modes_that_carry_the_most_heat": [{"branch": 4, "at": "q = (1/9, 0, 0)", "equivalent_wavevectors": 6, "frequency_cm-1": 78, "speed_km_per_s": 8.5, "lifetime_ps": 9.0, "percent_of_heat": 6.2}, {"branch": 4, "at": "q = (1/9, 0, 1/5)", "equivalent_wavevectors": 12, "frequency_cm-1": 78, "speed_km_per_s": 8.2, "lifetime_ps": 5.2, "percent_of_heat": 5.4}, {"branch": 2, "at": "q = (1/9, 0, 0)", "equivalent_wavevectors": 6, "frequency_cm-1": 43, "speed_km_per_s": 4.7, "lifetime_ps": 23, "percent_of_heat": 4.8}, {"branch": 3, "at": "q = (1/9, 0, 1/5)", "equivalent_wavevectors": 12, "frequency_cm-1": 50, "speed_km_per_s": 6.4, "lifetime_ps": 5.2, "percent_of_heat": 3.2}, {"branch": 5, "at": "q = (1/9, 1/9, 1/5)", "equivalent_wavevectors": 12, "frequency_cm-1": 131, "speed_km_per_s": 7.7, "lifetime_ps": 4.0, "percent_of_heat": 3.0}, {"branch": 3, "at": "q = (1/9, 0, 2/5)", "equivalent_wavevectors": 12, "frequency_cm-1": 76, "speed_km_per_s": 7.3, "lifetime_ps": 4.2, "percent_of_heat": 2.8}, {"branch": 5, "at": "q = (2/9, 0, 1/5)", "equivalent_wavevectors": 12, "frequency_cm-1": 150, "speed_km_per_s": 7.6, "lifetime_ps": 3.4, "percent_of_heat": 2.3}, {"branch": 5, "at": "q = (1/9, 1/9, 0)", "equivalent_wavevectors": 6, "frequency_cm-1": 132, "speed_km_per_s": 7.9, "lifetime_ps": 5.1, "percent_of_heat": 2.1}], "heat_capacity_weighted_anharmonic_linewidth_percent_of_frequency": 3.9, "cubic_forces_at_classical_thermal_displacements_percent_of_harmonic": 15, "four_phonon_percent_of_heat_carrying_phonons_scattering": 10, "tunnelling_percent_of_conductivity": 9}, "structure": {"cell": {"a": 4.751, "c": 9.483}, "sites": [["Mg", "2a", 0, 0, 0.25], ["As", "4d", "1/3", "2/3", 0], ["O", "12k", 0.363, 0, 0.1072]], "relaxed_in": "r²SCAN", "starting_structure": "a guess, made by putting other elements into another crystal's structure, and relaxing or resizing it with learned potentials"}, "ground_state": {"method": "r²SCAN", "program": "dft", "energy_above_hull_meV_per_atom": 47, "magnetic_order": "none"}, "notes_on_the_results": {"notes": ["The conductivity would be 12% higher without four-phonon scattering, and 1% lower in the relaxation-time approximation.", "Our own correction for the longest sound waves, which phono3py's mesh samples poorly, gives 10% of the conductivity.", "The grains' walls are taken to scatter every phonon. The conductivity in grains includes 0.65 W/(m K) of tunnelling, which was calculated again with the walls' scattering added to the modes' widths. The values by axis within one grain include tunnelling.", "Tunnelling isn't calculated again for the mean values without four-phonon scattering and with one isotope of each element, but is held at 0.64 W/(m K).", "By the fitted force constants, the lowest optical mode at Γ is 20 cm⁻¹, moving the atoms mostly perpendicular to c, with 59% of its kinetic energy on As and 41% on O; and the lowest mode of the waves that double the cell, at A, is 16 cm⁻¹, moving the atoms mostly perpendicular to c, with 57% of its kinetic energy on As and 38% on O. Under 40 cm⁻¹ the fit can be off by tens of cm⁻¹, and can hide a weak instability. A mode can be low because its atoms are heavy, so these shares needn't show which atom is held most loosely.", "In its harmonic spectrum, by frozen waves, a mode at Γ or on the zone's boundary is too soft, beside the calculation's noise, to be sure of its frequency or that it's real.", "The remaining notes are on the crystal's structure and ground state.", "The crystal lies 47 meV per atom above another structure of this formula, one built by analogy with a form of CaAs₂O₆, in space group P-31m."]}, "run_times": {"this_property": ["Drawing of randomly displaced supercells: 2 s on 4 vCPUs (AMD EPYC).", "r²SCAN single point, 46 runs: from 8 s to 16 s (both of those: 90 atoms, 4 k-points) on 16 vCPUs, summing to 8.5 min.", "r²SCAN single point, 10 runs (54 atoms): from 12 s (6 k-points) to 22 s (2×2×2 k-mesh) on 4 vCPUs (AMD EPYC), summing to 2.4 min.", "r²SCAN DFPT permittivity and Born charges with their ground state (18 atoms, 75 k-points, further k-points of its own for the field's response): 11 s on 16 vCPUs (AMD EPYC).", "phono3py and FourPhonon, phonon Boltzmann transport with three-phonon scattering and randomly sampled four-phonon processes, after a fit of force constants to given forces (18 atoms, 405 three-phonon q-points): 2.9 min on 16 vCPUs (AMD EPYC).", "Together these used 3.3 vCPU-hours."]}}